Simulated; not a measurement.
{"formula": "BaZr4(AsO4)6", "space_group": "R-3", "property": "infrared spectrum", "method": {"name": "r²SCAN, from the harmonic vibrations at Γ and the Born charges", "program": "dft", "known_error": "In our tests of r²SCAN on 200 measured infrared and Raman lines of 41 crystals, half of the frequencies were within 1.6% and nine in ten within 7%, soft ones worst, but no intensity was compared with a measurement."}, "notes": ["By symmetry, the optical modes are 17Ag + 17Eg, seen in Raman spectra alone; and 17Au + 17Eu, seen in infrared spectra alone.", "Only a few kinds of bond are examined in naming a mode's motion, so it may also stretch others.", "The lines are at their harmonic, transverse frequencies. Stability away from Γ wasn't calculated. Intensities are areas, averaged over directions and for a mole of the formula as it's written. A relative one has the largest as 100, and is null where symmetry forbids the line. Brackets give the direction of the field that is absorbed. Only the main shares of the kinetic energy are given.", "The remaining notes are on the crystal's structure and ground state.", "The gap in r²SCAN is typically 20 to 30% too narrow, by our tests."], "structure": {"cell": {"a": 8.923, "c": 24.765}, "sites": [["Ba", "3a", 0, 0, 0], ["Zr", "6c", 0, 0, 0.1481], ["Zr", "6c", 0, 0, 0.3527], ["As", "18f", 0.0036, 0.2845, 0.7484], ["O", "18f", 0.0151, 0.1854, 0.0906], ["O", "18f", 0.0167, 0.8193, 0.1934], ["O", "18f", 0.0736, 0.2184, 0.3978], ["O", "18f", 0.0856, 0.2192, 0.6984]], "relaxed_in": "r²SCAN", "starting_structure": "a guess, made by putting other elements into another crystal's structure, and relaxing or resizing it with learned potentials"}, "values": {"infrared_active_lines": 34, "strongest_line_cm-1": 799, "its_intensity_km_per_mol": 9173, "total_intensity_km_per_mol": 35064, "highest_polar_longitudinal_frequency_cm-1": 1027, "lines": [{"frequency_cm-1": 35, "symmetry": "Eu (⊥ c)", "relative_intensity": 1, "raman_active": false, "kinetic_energy": "Ba 73%, O 17%"}, {"frequency_cm-1": 65, "symmetry": "Eg", "relative_intensity": null, "raman_active": true, "kinetic_energy": "O 72%, As 27%"}, {"frequency_cm-1": 85, "symmetry": "Eu (⊥ c)", "relative_intensity": 0, "raman_active": false, "kinetic_energy": "O 62%, As 25%"}, {"frequency_cm-1": 93, "symmetry": "Au (∥ c)", "relative_intensity": 0, "raman_active": false, "kinetic_energy": "O 54%, Ba 19%, As 17%"}, {"frequency_cm-1": 100, "symmetry": "Ag", "relative_intensity": null, "raman_active": true, "kinetic_energy": "Zr 45%, O 28%, As 27%"}, {"frequency_cm-1": 102, "symmetry": "Eg", "relative_intensity": null, "raman_active": true, "kinetic_energy": "Zr 55%, As 25%, O 20%"}, {"frequency_cm-1": 112, "symmetry": "Eg", "relative_intensity": null, "raman_active": true, "kinetic_energy": "O 68%, As 25%"}, {"frequency_cm-1": 113, "symmetry": "Ag", "relative_intensity": null, "raman_active": true, "kinetic_energy": "O 62%, As 31%"}, {"frequency_cm-1": 119, "symmetry": "Au (∥ c)", "relative_intensity": 0, "raman_active": false, "kinetic_energy": "O 48%, As 48%", "motion": "shifts AsO₄ groups"}, {"frequency_cm-1": 124, "symmetry": "Eu (⊥ c)", "relative_intensity": 1, "raman_active": false, "kinetic_energy": "Zr 35%, O 31%, As 30%"}, {"frequency_cm-1": 130, "symmetry": "Ag", "relative_intensity": null, "raman_active": true, "kinetic_energy": "O 43%, As 41%, Zr 17%", "motion": "shifts AsO₄ groups"}, {"frequency_cm-1": 137, "symmetry": "Au (∥ c)", "relative_intensity": 1, "raman_active": false, "kinetic_energy": "Ba 62%, O 31%"}, {"frequency_cm-1": 140, "symmetry": "Eg", "relative_intensity": null, "raman_active": true, "kinetic_energy": "O 54%, As 25%, Zr 21%"}, {"frequency_cm-1": 158, "symmetry": "Ag", "relative_intensity": null, "raman_active": true, "kinetic_energy": "O 88%", "motion": "turns AsO₄ groups"}, {"frequency_cm-1": 171, "symmetry": "Eg", "relative_intensity": null, "raman_active": true, "kinetic_energy": "O 69%, As 24%"}, {"frequency_cm-1": 174, "symmetry": "Ag", "relative_intensity": null, "raman_active": true, "kinetic_energy": "O 62%, As 35%", "motion": "shifts AsO₄ groups"}, {"frequency_cm-1": 181, "symmetry": "Eu (⊥ c)", "relative_intensity": 4, "raman_active": false, "kinetic_energy": "O 74%, Zr 19%", "motion": "turns AsO₄ groups"}, {"frequency_cm-1": 184, "symmetry": "Au (∥ c)", "relative_intensity": 0, "raman_active": false, "kinetic_energy": "O 88%", "motion": "turns AsO₄ groups"}, {"frequency_cm-1": 200, "symmetry": "Eu (⊥ c)", "relative_intensity": 7, "raman_active": false, "kinetic_energy": "O 66%, As 23%"}, {"frequency_cm-1": 218, "symmetry": "Au (∥ c)", "relative_intensity": 8, "raman_active": false, "kinetic_energy": "O 68%, Zr 24%"}, {"frequency_cm-1": 220, "symmetry": "Ag", "relative_intensity": null, "raman_active": true, "kinetic_energy": "Zr 50%, O 44%"}, {"frequency_cm-1": 230, "symmetry": "Au (∥ c)", "relative_intensity": 0, "raman_active": false, "kinetic_energy": "O 63%, As 17%, Zr 16%"}, {"frequency_cm-1": 231, "symmetry": "Eu (⊥ c)", "relative_intensity": 2, "raman_active": false, "kinetic_energy": "O 68%, Zr 27%"}, {"frequency_cm-1": 241, "symmetry": "Eg", "relative_intensity": null, "raman_active": true, "kinetic_energy": "O 63%, Zr 21%, As 16%"}, {"frequency_cm-1": 248, "symmetry": "Eu (⊥ c)", "relative_intensity": 13, "raman_active": false, "kinetic_energy": "O 65%, Zr 18%, As 17%"}, {"frequency_cm-1": 250, "symmetry": "Eg", "relative_intensity": null, "raman_active": true, "kinetic_energy": "O 71%, Zr 21%"}, {"frequency_cm-1": 251, "symmetry": "Au (∥ c)", "relative_intensity": 0, "raman_active": false, "kinetic_energy": "O 47%, Zr 39%"}, {"frequency_cm-1": 252, "symmetry": "Ag", "relative_intensity": null, "raman_active": true, "kinetic_energy": "O 67%, Zr 29%"}, {"frequency_cm-1": 270, "symmetry": "Eu (⊥ c)", "relative_intensity": 29, "raman_active": false, "kinetic_energy": "O 79%", "motion": "bends AsO₄ groups"}, {"frequency_cm-1": 286, "symmetry": "Au (∥ c)", "relative_intensity": 32, "raman_active": false, "kinetic_energy": "O 83%"}, {"frequency_cm-1": 292, "symmetry": "Eu (⊥ c)", "relative_intensity": 6, "raman_active": false, "kinetic_energy": "O 81%", "motion": "bends AsO₄ groups"}, {"frequency_cm-1": 293, "symmetry": "Eg", "relative_intensity": null, "raman_active": true, "kinetic_energy": "O 66%, Zr 21%"}, {"frequency_cm-1": 317, "symmetry": "Eg", "relative_intensity": null, "raman_active": true, "kinetic_energy": "O 82%", "motion": "bends AsO₄ groups"}, {"frequency_cm-1": 326, "symmetry": "Ag", "relative_intensity": null, "raman_active": true, "kinetic_energy": "O 69%, As 27%"}, {"frequency_cm-1": 334, "symmetry": "Ag", "relative_intensity": null, "raman_active": true, "kinetic_energy": "O 92%", "motion": "bends AsO₄ groups"}, {"frequency_cm-1": 346, "symmetry": "Au (∥ c)", "relative_intensity": 4, "raman_active": false, "kinetic_energy": "O 68%, Zr 20%", "motion": "bends AsO₄ groups"}, {"frequency_cm-1": 350, "symmetry": "Eu (⊥ c)", "relative_intensity": 2, "raman_active": false, "kinetic_energy": "O 90%", "motion": "bends AsO₄ groups"}, {"frequency_cm-1": 363, "symmetry": "Eg", "relative_intensity": null, "raman_active": true, "kinetic_energy": "O 86%", "motion": "bends AsO₄ groups"}, {"frequency_cm-1": 371, "symmetry": "Eg", "relative_intensity": null, "raman_active": true, "kinetic_energy": "O 74%, As 23%", "motion": "bends AsO₄ groups"}, {"frequency_cm-1": 372, "symmetry": "Ag", "relative_intensity": null, "raman_active": true, "kinetic_energy": "O 84%", "motion": "bends AsO₄ groups"}, {"frequency_cm-1": 373, "symmetry": "Eu (⊥ c)", "relative_intensity": 16, "raman_active": false, "kinetic_energy": "O 68%, As 27%", "motion": "bends AsO₄ groups"}, {"frequency_cm-1": 382, "symmetry": "Au (∥ c)", "relative_intensity": 0, "raman_active": false, "kinetic_energy": "O 70%, Zr 23%", "motion": "bends AsO₄ groups"}, {"frequency_cm-1": 391, "symmetry": "Au (∥ c)", "relative_intensity": 3, "raman_active": false, "kinetic_energy": "O 64%, As 36%", "motion": "bends AsO₄ groups"}, {"frequency_cm-1": 401, "symmetry": "Eu (⊥ c)", "relative_intensity": 4, "raman_active": false, "kinetic_energy": "O 52%, As 36%", "motion": "bends AsO₄ groups"}, {"frequency_cm-1": 403, "symmetry": "Ag", "relative_intensity": null, "raman_active": true, "kinetic_energy": "O 81%, As 19%", "motion": "bends AsO₄ groups"}, {"frequency_cm-1": 416, "symmetry": "Au (∥ c)", "relative_intensity": 0, "raman_active": false, "kinetic_energy": "O 65%, As 23%", "motion": "bends AsO₄ groups"}, {"frequency_cm-1": 427, "symmetry": "Ag", "relative_intensity": null, "raman_active": true, "kinetic_energy": "O 57%, As 26%, Zr 17%", "motion": "bends AsO₄ groups"}, {"frequency_cm-1": 442, "symmetry": "Eg", "relative_intensity": null, "raman_active": true, "kinetic_energy": "O 58%, As 27%, Zr 15%", "motion": "bends AsO₄ groups"}, {"frequency_cm-1": 452, "symmetry": "Au (∥ c)", "relative_intensity": 7, "raman_active": false, "kinetic_energy": "O 66%, As 33%", "motion": "bends AsO₄ groups"}, {"frequency_cm-1": 464, "symmetry": "Eg", "relative_intensity": null, "raman_active": true, "kinetic_energy": "O 65%, As 28%", "motion": "bends AsO₄ groups"}, {"frequency_cm-1": 481, "symmetry": "Eu (⊥ c)", "relative_intensity": 3, "raman_active": false, "kinetic_energy": "O 67%, As 25%", "motion": "bends AsO₄ groups"}, {"frequency_cm-1": 508, "symmetry": "Ag", "relative_intensity": null, "raman_active": true, "kinetic_energy": "O 70%, As 19%", "motion": "bends AsO₄ groups"}, {"frequency_cm-1": 799, "symmetry": "Eu (⊥ c)", "relative_intensity": 100, "raman_active": false, "kinetic_energy": "O 84%, As 16%", "motion": "stretches As–O antisymmetrically"}, {"frequency_cm-1": 806, "symmetry": "Eg", "relative_intensity": null, "raman_active": true, "kinetic_energy": "O 83%, As 17%", "motion": "stretches As–O antisymmetrically"}, {"frequency_cm-1": 817, "symmetry": "Ag", "relative_intensity": null, "raman_active": true, "kinetic_energy": "O 83%, As 17%", "motion": "stretches As–O antisymmetrically"}, {"frequency_cm-1": 819, "symmetry": "Au (∥ c)", "relative_intensity": 64, "raman_active": false, "kinetic_energy": "O 83%, As 17%", "motion": "stretches As–O antisymmetrically"}, {"frequency_cm-1": 829, "symmetry": "Eu (⊥ c)", "relative_intensity": 17, "raman_active": false, "kinetic_energy": "O 83%, As 17%", "motion": "stretches As–O antisymmetrically"}, {"frequency_cm-1": 835, "symmetry": "Eg", "relative_intensity": null, "raman_active": true, "kinetic_energy": "O 85%, As 15%", "motion": "stretches As–O antisymmetrically"}, {"frequency_cm-1": 835, "symmetry": "Ag", "relative_intensity": null, "raman_active": true, "kinetic_energy": "O 84%, As 16%", "motion": "stretches As–O antisymmetrically"}, {"frequency_cm-1": 844, "symmetry": "Eg", "relative_intensity": null, "raman_active": true, "kinetic_energy": "O 86%", "motion": "stretches As–O antisymmetrically"}, {"frequency_cm-1": 846, "symmetry": "Eu (⊥ c)", "relative_intensity": 45, "raman_active": false, "kinetic_energy": "O 86%", "motion": "stretches As–O antisymmetrically"}, {"frequency_cm-1": 917, "symmetry": "Au (∥ c)", "relative_intensity": 0, "raman_active": false, "kinetic_energy": "O 95%", "motion": "stretches As–O"}, {"frequency_cm-1": 930, "symmetry": "Eg", "relative_intensity": null, "raman_active": true, "kinetic_energy": "O 98%", "motion": "stretches As–O symmetrically"}, {"frequency_cm-1": 932, "symmetry": "Eu (⊥ c)", "relative_intensity": 3, "raman_active": false, "kinetic_energy": "O 99%", "motion": "stretches As–O symmetrically"}, {"frequency_cm-1": 961, "symmetry": "Ag", "relative_intensity": null, "raman_active": true, "kinetic_energy": "O 99%", "motion": "stretches As–O symmetrically"}, {"frequency_cm-1": 991, "symmetry": "Au (∥ c)", "relative_intensity": 6, "raman_active": false, "kinetic_energy": "O 87%", "motion": "stretches As–O antisymmetrically"}, {"frequency_cm-1": 998, "symmetry": "Au (∥ c)", "relative_intensity": 5, "raman_active": false, "kinetic_energy": "O 90%", "motion": "stretches As–O antisymmetrically"}, {"frequency_cm-1": 999, "symmetry": "Ag", "relative_intensity": null, "raman_active": true, "kinetic_energy": "O 86%", "motion": "stretches As–O antisymmetrically"}]}, "ground_state": {"method": "r²SCAN", "program": "dft", "energy_above_hull_meV_per_atom": 0, "magnetic_order": "none"}, "notes_on_the_results": {"notes": ["The Born charges, as means over directions and each element's atoms, are 2.75 for Ba, 5.71 for Zr, 4.10 for As and −2.09 for O. A line's dipole needn't follow from the mean Born charges, since their principal values run from −4.30 to −1.00 for O."]}, "run_times": {"this_property": ["r²SCAN DFPT Γ-point phonons, permittivity and Born charges with their ground state (35 atoms, 16 k-points, further k-points of its own for the field's response): 2.8 min on 16 vCPUs (Intel Xeon)."]}}